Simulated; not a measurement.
{"property": "segregation of a dopant, solute or vacancy to a planar fault", "host": "InAs", "host_structure": "zinc-blende", "fault": "coherent twin boundary on (1 1 1)", "guest": "Mn on a site of In, at a charge of −1", "series": ["Guests on sites of In at the coherent twin boundary on (1 1 1) in zinc-blende InAs"], "definition": "A segregation energy is that of the cell with the guest at a site, less that with it at the reference, 8.4 Å from the fault's middle. A negative one means that the fault binds the guest. The twin is a rotated one, which keeps the crystal's polarity. The cell has a uniform background of opposite charge, and no free carriers. The record is for this charge alone, which needn't be the stable one. The fault is polar: in r²SCAN an electron's potential energy steps by +0.012 eV across it, as the height rises towards the cation face. So a negative guest lies 0.012 eV higher anywhere above the fault, until free carriers screen the step. Its energies are shifted to count from the crystal on the other side, with the repeated cell's own field taken out. Every method takes r²SCAN's step, so they agree more than they otherwise would.", "method": "r²SCAN, with plane waves and PAW, in a fixed periodic cell of 240 sites, in which the faults lie 18 Å apart and the guest 15.0 Å from its images. The learned potential PET-MAD, which knows no charge, relaxed 20 starts, with the guest or its neighbours pushed off each site. r²SCAN relaxed every atom, from each ideal site, shaken and without symmetry. The plane waves faded out smoothly about a cutoff of 480 eV, with Gaussian smearing of 0.01 eV, and energies are taken to zero width. The k-mesh was 2×2×1, shifted off Γ. The DFT code's search for lower electronic states ran on each final structure, and included magnetic ones. HSE06 and PBEsol repeated the main sites as single points on r²SCAN's structures, at 360 and 360 eV. The structures were scaled by 0.996 for PBEsol, which brings the pure host to that functional's own volume. There is no spin–orbit coupling, and no vibration or temperature. Neighbours are listed out to 3.23 Å, or to 1.22 times the nearest one's distance if that is more.", "known_errors": "No segregation energy has been checked against a measurement. Wider or longer cells moved ten guests' energies by 0.003 eV (3%) on average, and at most by 0.019. A search with about three times the starts, and harder shakes, changed one of 32 cases drawn at random by over 0.01 eV: an interstitial H, by 0.08. None of those guests had a lone pair.", "segregation_energy_on_the_site_nearest_the_fault's_middle_eV": {"r2SCAN": 0.0, "HSE06": -0.002, "PBEsol": -0.001}, "agreement": "Every method is within 0.01 of zero.", "lowest_site_near_the_fault": {"height_ang": -4.86, "segregation_energy_eV": {"r2SCAN": -0.002, "HSE06": -0.002, "PBEsol": -0.003}}, "sites": [{"height_ang": -1.33, "segregation_energy_eV": {"r2SCAN": 0.0, "HSE06": -0.002, "PBEsol": -0.001}, "r2SCAN": {"without_the_guest": {"stacking": "hexagonal", "neighbours_ang": "3 As at 2.647, 1 As at 2.654", "bader_charge_e": 0.85}, "neighbours_ang": "4 As at 2.545", "move_off_the_site_ang": 0.01, "bader_charge_e": 0.97, "moment_muB": 4.43, "gap_on_a_mesh_that_misses_the_band_edges_eV": 0.95}}, {"height_ang": 2.21, "segregation_energy_eV": {"r2SCAN": 0.017, "HSE06": 0.014, "PBEsol": 0.017}, "r2SCAN": {"without_the_guest": {"stacking": "cubic", "neighbours_ang": "4 As at 2.645", "bader_charge_e": 0.85}, "neighbours_ang": "4 As at 2.542", "move_off_the_site_ang": 0.01, "bader_charge_e": 0.98, "moment_muB": 4.42, "gap_on_a_mesh_that_misses_the_band_edges_eV": 0.94}}, {"height_ang": -4.86, "segregation_energy_eV": {"r2SCAN": -0.002, "HSE06": -0.002, "PBEsol": -0.003}, "r2SCAN": {"without_the_guest": {"stacking": "cubic", "neighbours_ang": "4 As at 2.645", "bader_charge_e": 0.85}, "neighbours_ang": "4 As at 2.541", "move_off_the_site_ang": 0.0, "bader_charge_e": 0.97, "moment_muB": 4.42, "gap_on_a_mesh_that_misses_the_band_edges_eV": 0.96}}, {"height_ang": 5.73, "segregation_energy_eV": {"r2SCAN": 0.013}, "r2SCAN": {"without_the_guest": {"stacking": "cubic", "neighbours_ang": "4 As at 2.645", "bader_charge_e": 0.84}, "neighbours_ang": "4 As at 2.540", "move_off_the_site_ang": 0.0, "bader_charge_e": 0.97, "moment_muB": 4.42, "gap_on_a_mesh_that_misses_the_band_edges_eV": 0.96}}, {"height_ang": -8.38, "role": "the reference", "stands_at_eV": 0.0, "r2SCAN": {"without_the_guest": {"stacking": "cubic", "neighbours_ang": "4 As at 2.645", "bader_charge_e": 0.84}, "neighbours_ang": "4 As at 2.541", "move_off_the_site_ang": 0.0, "bader_charge_e": 0.97, "moment_muB": 4.42, "gap_on_a_mesh_that_misses_the_band_edges_eV": 0.96}}], "clean_fault_r2SCAN": {"energy_mJ_per_m2": 13.7, "expansion_along_the_normal_ang": 0.008, "volume_for_each_site_ang3": 28.51}, "perfect_crystal_r2SCAN": {"space_group": "F-43m (216)", "unstrained_cell_to_which_the_indices_refer": {"a_ang": 6.109, "b_ang": 6.109, "c_ang": 6.109, "alpha": 90.0, "beta": 90.0, "gamma": 90.0}, "bulk_modulus_at_fixed_shape_and_sites_GPa": 57, "unstrained_gap_eV": 0.09}, "structures_r2SCAN": {"about": "The atoms are those nearest the guest, in Å from it, with z along the fault's normal.", "cell_ang": [[12.959, -7.482, 0.0], [0.0, 14.964, 0.0], [0.0, 0.0, 35.287]], "at_a_height_of_-1.33_ang": ["Mn 0.000 0.000 0.000", "As 2.073 1.197 -0.859", "As -0.001 -2.394 -0.859", "As -2.074 1.197 -0.859", "As -0.001 0.000 2.547", "In 2.117 1.223 3.507", "In -0.001 -2.447 3.507", "In -2.120 1.222 3.507", "In 4.279 0.029 -0.034", "In 2.115 -3.720 -0.034", "In 2.164 3.692 -0.034", "In -2.115 -3.721 -0.033", "In -2.165 3.692 -0.034", "In -4.281 0.028 -0.034", "In 2.163 1.249 -3.482", "In -2.164 1.248 -3.481", "In -0.001 -2.498 -3.482"], "at_the_reference": ["Mn 0.000 0.000 0.000", "As 2.075 1.198 -0.843", "As -0.001 -2.397 -0.843", "As -2.077 1.198 -0.842", "As 0.000 0.001 2.542", "In -2.117 -1.221 3.505", "In 2.117 -1.221 3.504", "In 2.163 1.248 -3.467", "In -2.165 1.248 -3.466", "In -0.001 -2.499 -3.468", "In 0.000 2.445 3.505", "In 2.166 3.692 -0.020", "In 4.281 0.029 -0.021", "In -2.115 -3.721 -0.021", "In 2.115 -3.721 -0.022", "In -2.166 3.693 -0.021", "In -4.282 0.029 -0.021"]}, "run_times": ["r²SCAN relaxation of the perfect crystal, in the DFT code (2 atoms): 10 s on 8 vCPUs (AMD EPYC).", "r²SCAN relaxation of a fault, with single points of it and of the perfect crystal, in the DFT code, 2 runs (20 to 40 atoms): 141 to 866 s each on 16 vCPUs (AMD EPYC, Intel Xeon).", "a search of a guest's sites and forms on the learned potential PET-MAD (240 atoms): 114 s on 16 vCPUs (AMD EPYC).", "r²SCAN runs of the wide cell without a guest, in the DFT code, 2 runs (240 atoms): 168 to 528 s each on 16 vCPUs (AMD EPYC, AMD EPYC 9755).", "r²SCAN relaxation and single point of a guest at one site, in the DFT code, 5 runs (240 atoms): 67 to 69 s each on one H100.", "HSE06 single points on r²SCAN's structures, in the DFT code (240 atoms): 380 s on one H100.", "PBEsol search for the perfect crystal's volume, in the DFT code (2 atoms): 4 s on 8 vCPUs (AMD EPYC).", "PBEsol single points on r²SCAN's structures, in the DFT code, 4 runs (240 atoms): 1,038 to 2,330 s each on 16 vCPUs (Intel Xeon 6975P-C, Intel Xeon Platinum 8375C, Intel Xeon Platinum 8488C)."]}